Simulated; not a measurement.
{"material": "Fm-3m ScB₁₂(110) on F-43m AlSb(110)", "family": "metals on semiconductors and insulators", "design": {"substrate": "AlSb", "film": "ScB12", "fit": 1}, "method": "One abrupt interface between two stoichiometric slabs in vacuum, at 0 K, with the film strained to the substrate. Indices are on the axes of each space group's standard setting. Each crystal was relaxed beforehand in r²SCAN+rVV10 in VASP. The learned potential PET-MAD ranked its faces and endings, and with D3 chose the arrangement, and but for magnetic metals and some other magnets set the film's thinning and inner displacements and each slab's far face, which DFT holds as they are. r²SCAN+rVV10 in our DFT code (PAW, 480 eV, dipole correction) relaxed up to 6 Å on each side of the interface, and the same atoms of each slab alone, for up to three pairs of endings. The values are those of the pair with the highest work of separation less the cost of its two cuts, which is the potential's less what the bare slabs gain in DFT. Band edges are those of the unstrained bulk crystals in HSE06, plus any spin–orbit shift from r²SCAN in VASP, lined up by the atoms' potentials in each slab's middle, and followed to the interface along any field there.", "check_against_measurements": {"summary": "The barriers were compared with published measurements on 249 pairs, whatever face was measured and with a pair's two barriers related by its measured gap, and were 0.45 eV off for electrons and 0.53 for holes (root mean square), with the largest misses on wide gaps. Their differences between two substrates under one metal beat predicting none, though for electrons only narrowly without the gaps of over 5 eV, but those between two metals on one substrate didn't: they were 0.44 eV off against 0.38, though 70% of those measured at 0.2 eV or more had the right sign. The works were compared with those of 62 pairs, mostly from liquid drops on ceramics or glass and then raised by 28% (the median by which the solid metals' calculated surface energies exceed their liquids' measured surface tensions), and were 0.76 J/m² too high on average, most of all on nitrides, SiC and diamond, and their differences were worse than predicting none (1.04 against 0.54 J/m²). The dipole is unchecked. Where two metals' barriers were calculated to differ by 0.65 eV or more, the measured difference was typically a third of that, so a ranking of metals is the calculation's, and may not hold in real contacts. The 25 electron barriers that were calculated at 0.6 eV or less, with 1.5 eV or more for holes, were 0.5 eV too low on average. About a fifth of the library was added after this comparison: most of its magnets, ordered alloys and semimetals, every crystal of over 24 atoms, and those with Pr, Nd or a noble gas. Eleven electron barriers with those metals, seven of them Cr's, were then 0.77 eV off, or 0.43 without Cr on BN, which was 2.2 eV too low. Three more were stopped unfinished.", "properties": {"electron barrier": {"bar": "missed, with an error in a change of substrate of 0.63 eV, against a bar of 0.40 and 1.31 for predicting no change", "least_change_taken_as_resolved": "0.65 eV"}, "hole barrier": {"bar": "missed, with an error in a change of substrate of 0.80 eV, against a bar of 0.40 and 1.71 for predicting no change", "least_change_taken_as_resolved": "0.8 eV"}}, "failed": {"a barrier's change between two metals on one substrate": "an error of 0.44 eV, against a bar of 0.40 and 0.38 for predicting no change", "work of separation": "an error in a change of 1.04 J/m², against a bar of 0.45 and 0.54 for predicting no change"}}, "known_limit": "Against measurements of liquid metals on crystals with a gap, this method's works of separation did worse than predicting no change. They are those of ideal, clean faces, and can be many times the measured ones, above all on diamond, SiC and nitrides. Our DFT code often warns that a k-mesh, which is shifted off Γ, lacks the crystal's symmetry. For 107 bulk crystals with that warning, the HSE06 gaps were within 0.1 eV of VASP's. Its effect on the slabs is untested.", "warnings": ["Nothing tests how far the two crystals would react in time, or whether this interface could be grown. Other faces, endings or oxygen contents can give very different values."], "caution": "Some of these results are doubtful; see the notes after them.", "substrate": {"formula": "AlSb", "space_group": "F-43m", "lattice_lengths_A": [6.165, 6.165, 6.165], "face": "(110)", "cells_in_the_ending": 1, "outer_planes_before_relaxing": "AlSb, AlSb at 2.2 Å", "on_the_relaxed_bare_face": "each element's outermost atom lies at a depth of 0.0 Å for Sb and 0.8 Å for Al", "hse06_gap_eV": 1.55, "r2scan_rvv10_gap_without_spin_orbit_coupling_eV": 1.45, "spin_orbit_coupling_included": true, "bare_ionisation_energy_eV": 5.07, "bare_electron_affinity_eV": 3.51}, "film": {"formula": "ScB12", "space_group": "Fm-3m", "lattice_lengths_A": [7.398, 7.398, 7.398], "face": "(110)", "cells_in_the_ending": 1, "outer_planes_before_relaxing": "ScB₂, B₅ at 0.9 Å, B₅ at 1.7 Å, ScB₂ at 2.6 Å", "on_the_relaxed_bare_face": "each element's outermost atom lies at a depth of 0.0 Å for Sc and 0.1 Å for B", "note": "The lattice lengths are the unstrained crystal's, and the bare levels the strained film's.", "bare_work_function_eV": 4.27}, "fit": "2 cells of ScB₁₂(110) on 3 of AlSb(110), with [001] along [1-1-2], in 80.6 Å² and 170 atoms; the film is strained by +2.1% and +2.1% in the plane and −0.4% along its normal", "values": {"electron_barrier_eV": 0.58, "hole_barrier_eV": 0.97, "work_of_separation_J_per_m2": 1.93, "shortest_distance_across_A": 2.09, "interface_dipole_eV": 0.17}, "standard_errors": {}, "definitions": {"electron_barrier_eV": "The substrate's conduction edge less the Fermi level.", "hole_barrier_eV": "The Fermi level less the substrate's valence edge.", "work_of_separation_J_per_m2": "The energy to part the interface into two relaxed slabs, with the film still strained.", "shortest_distance_across_A": "The shortest distance between an atom of the substrate and one of the film.", "interface_dipole_eV": "How far joining raises the film's levels against the substrate's, from where a common vacuum level puts them."}, "search": ["the learned potential PET-MAD, with D3's dispersion, relaxed 32 placings of 2 pairs of endings, and has a work of separation of 2.03 J/m² for this one", "AlSb ends, before relaxing and in one cell of its face, in AlSb, AlSb at 2.2 Å", "ScB₁₂ ends, before relaxing and in one cell of its face, in ScB₂, B₅ at 0.9 Å, B₅ at 1.7 Å, ScB₂ at 2.6 Å"], "other_endings": ["in the same DFT with ScB₁₂ ending in B₅, B₅ at 0.9 Å, ScB₂ at 1.8 Å, B₅ at 2.6 Å, which ranks 0.22 J/m² behind: electron barrier 1.31 eV, hole barrier 0.24 eV, dipole +0.43 eV and work of separation 1.56 J/m², with a bare work function of 5.26 eV for ScB₁₂ and B–Al nearest across (its joined cell's furthest atom, of B, moved 0.87 Å)"], "bonding": "shortest distance across 2.09 Å (B–Al, the film's atom first); contacts within 1.17 times their covalent radii and 0.7 Å of both atoms' shortest: B–Al 9.9 per nm² at 2.09–2.37 Å, B–Sb 5.0 per nm² at 2.25–2.43 Å, Sc–Sb 1.2 per nm² at 2.95 Å", "structure": {"cell_A": [[4.359, 6.165, 0.0], [-8.719, 6.165, 0.0], [0.0, 0.0, 46.08]], "symbols": "Al Sb Al Sb Al Sb Al Sb Al Sb Al Sb Al Sb Al Sb Al Sb Al Sb Al Sb Al Sb Al Sb Al Sb Al Sb Al Sb Al Sb Al Sb Al Sb Al Sb Al Sb Al Sb Al Sb Al Sb Al Sb Al Sb Al Sb Al Sb Al Sb Al Sb Al Sb Al Sb Al Sb B B B B B B B B B B Sc B B B B B B B B B B B B Sc B B B B B B B B B B B B Sc B B B B B B B B B B B B Sc B B B B B B B B B B B B Sc B B B B B B B B B B B B Sc B B B B B B B B B B B B Sc B B B B B B B B B B B B Sc B B", "substrate_atoms": 66, "positions_from_the_learned_potential_A": [[-4.37, 6.65, 7.62], [-2.18, 7.9, 6.81], [-2.18, 9.22, 9.14], [-4.36, 10.77, 9.28], [-4.36, 6.19, 11.44], [-2.18, 7.74, 11.39], [-2.18, 9.25, 13.6], [-4.36, 10.79, 13.6], [-4.36, 6.17, 15.78], [-2.18, 7.71, 15.78], [-2.18, 9.25, 17.96], [-4.36, 10.79, 17.96], [-4.36, 6.17, 20.14], [-2.18, 7.71, 20.14], [-2.18, 9.25, 22.32], [-4.36, 10.79, 22.32], [-4.39, 6.19, 24.44], [-2.2, 7.68, 24.46], [-2.16, 9.2, 26.61], [-4.28, 10.78, 26.75], [-4.36, 5.97, 28.72], [-2.13, 7.47, 28.59], [-0.01, 0.49, 7.62], [-6.54, 7.9, 6.81], [-6.54, 9.22, 9.14], [0.0, 4.61, 9.28], [-0.0, 0.02, 11.44], [-6.54, 7.74, 11.39], [-6.54, 9.25, 13.6], [0.0, 4.62, 13.6], [0.0, 0.0, 15.78], [-6.54, 7.71, 15.78], [-6.54, 9.25, 17.96], [0.0, 4.62, 17.96], [-8.72, 6.17, 20.14], [-6.54, 7.71, 20.14], [2.18, 3.08, 22.32], [0.0, 4.62, 22.32], [-4.32, 12.3, 24.53], [-6.56, 7.74, 24.5], [2.17, 3.25, 26.57], [0.02, 4.75, 26.85], [3.97, 5.67, 29.21], [-6.44, 7.68, 28.55], [-0.01, 6.65, 7.62], [-2.18, 1.73, 6.81], [-2.18, 3.06, 9.14], [-4.36, 4.61, 9.28], [-0.0, 6.19, 11.44], [-2.18, 1.57, 11.39], [-2.18, 3.08, 13.6], [-4.36, 4.62, 13.6], [0.0, 6.17, 15.78], [-2.18, 1.54, 15.78], [-2.18, 3.08, 17.96], [-4.36, 4.62, 17.96], [0.0, 6.17, 20.14], [-2.18, 1.54, 20.14], [-2.18, 3.08, 22.32], [-4.36, 4.62, 22.32], [-0.05, 6.13, 24.53], [2.19, 7.6, 24.43], [-2.11, 3.14, 26.43], [-4.36, 4.54, 26.51], [-1.78, 4.19, 28.95], [2.14, 7.51, 28.49], [-2.41, 8.16, 39.27], [-6.11, 5.08, 38.99], [-1.71, 4.93, 39.18], [-5.11, 6.5, 39.0], [0.86, 8.56, 39.18], [-1.86, 9.56, 38.55], [-1.78, 6.55, 38.86], [-3.56, 7.17, 38.56], [-0.69, 8.09, 38.86], [-2.43, 3.54, 38.72], [-4.12, 4.74, 37.52], [-3.4, 8.85, 37.87], [-0.48, 6.79, 37.69], [-1.9, 3.17, 37.0], [-2.04, 6.23, 36.99], [-1.99, 9.36, 36.8], [-0.48, 8.45, 36.99], [-3.41, 7.35, 36.8], [-2.0, 4.75, 36.11], [-6.36, 4.71, 36.04], [-3.42, 2.74, 36.11], [-4.84, 6.86, 36.04], [-1.85, 7.75, 36.05], [0.23, 6.28, 35.18], [-3.42, 4.24, 35.18], [-4.84, 5.24, 35.18], [-1.91, 7.81, 34.35], [-6.25, 4.74, 34.25], [-1.92, 4.73, 34.32], [-4.84, 6.76, 34.27], [-3.38, 2.66, 34.31], [-1.91, 9.4, 33.44], [-1.97, 6.23, 33.54], [-3.42, 7.27, 33.48], [-0.45, 8.39, 33.5], [-1.93, 3.19, 33.36], [-4.09, 4.74, 32.81], [-3.47, 8.9, 32.72], [-0.5, 6.81, 32.73], [-1.78, 3.11, 31.64], [-1.99, 6.32, 31.79], [-2.14, 9.31, 31.64], [-0.55, 8.37, 31.74], [-3.41, 7.47, 31.69], [-1.97, 4.85, 30.98], [-6.57, 4.67, 30.8], [-3.52, 2.73, 30.9], [-4.87, 6.95, 30.89], [-1.93, 7.8, 30.82], [0.08, 6.38, 30.29], [-3.55, 4.34, 30.37], [-5.0, 5.25, 30.57], [1.94, 5.07, 39.27], [-1.75, 2.0, 38.99], [-6.07, 8.02, 39.18], [-0.75, 3.41, 39.0], [-3.5, 11.65, 39.18], [2.5, 6.48, 38.55], [-6.14, 9.63, 38.86], [0.8, 4.08, 38.56], [-5.05, 11.17, 38.86], [-6.79, 6.63, 38.72], [0.24, 1.65, 37.52], [0.96, 5.77, 37.87], [-4.84, 9.87, 37.69], [-6.26, 6.25, 37.0], [-6.4, 9.32, 36.99], [2.37, 6.27, 36.8], [-4.84, 11.53, 36.99], [0.95, 4.27, 36.8], [-6.36, 7.83, 36.11], [-2.01, 1.63, 36.04], [-7.78, 5.82, 36.11], [-0.48, 3.78, 36.04], [2.51, 4.67, 36.05], [-4.13, 9.37, 35.18], [-7.78, 7.32, 35.18], [-0.48, 2.16, 35.18], [2.39, 4.75, 34.35], [-1.88, 1.65, 34.23], [-6.27, 7.84, 34.33], [-0.47, 3.65, 34.23], [-7.74, 5.71, 34.36], [2.52, 6.31, 33.4], [-6.3, 9.34, 33.52], [0.96, 4.14, 33.39], [-4.82, 11.39, 33.59], [-6.32, 6.29, 33.41], [0.31, 1.64, 32.77], [0.91, 5.79, 32.74], [-4.88, 9.9, 32.63], [-6.18, 6.16, 31.69], [-6.38, 9.37, 31.75], [2.19, 6.16, 31.6], [-4.85, 11.58, 31.9], [1.04, 4.5, 31.53], [-6.39, 7.85, 30.93], [-2.23, 1.59, 30.82], [-7.83, 5.83, 30.97], [-0.49, 3.99, 30.72], [2.69, 4.66, 30.82], [-4.21, 9.28, 30.3], [0.72, 1.24, 30.18], [-0.64, 2.31, 30.31]], "relaxed_positions_A": [[-4.37, 6.65, 7.62], [-2.18, 7.9, 6.81], [-2.18, 9.22, 9.14], [-4.36, 10.77, 9.28], [-4.36, 6.19, 11.44], [-2.18, 7.74, 11.39], [-2.18, 9.25, 13.6], [-4.36, 10.79, 13.6], [-4.36, 6.17, 15.78], [-2.18, 7.71, 15.78], [-2.18, 9.25, 17.96], [-4.36, 10.79, 17.96], [-4.36, 6.17, 20.14], [-2.18, 7.71, 20.14], [-2.18, 9.25, 22.32], [-4.36, 10.79, 22.32], [-4.39, 6.19, 24.47], [-2.23, 7.73, 24.49], [-2.17, 9.24, 26.68], [-4.29, 10.85, 26.75], [-4.42, 6.07, 28.75], [-2.11, 7.45, 28.61], [-0.01, 0.49, 7.62], [-6.54, 7.9, 6.81], [-6.54, 9.22, 9.14], [0.0, 4.61, 9.28], [-0.0, 0.02, 11.44], [-6.54, 7.74, 11.39], [-6.54, 9.25, 13.6], [0.0, 4.62, 13.6], [0.0, 0.0, 15.78], [-6.54, 7.71, 15.78], [-6.54, 9.25, 17.96], [0.0, 4.62, 17.96], [-8.72, 6.17, 20.14], [-6.54, 7.71, 20.14], [2.18, 3.08, 22.32], [0.0, 4.62, 22.32], [-4.3, 12.31, 24.52], [-6.54, 7.76, 24.51], [2.17, 3.28, 26.6], [-0.02, 4.74, 26.81], [3.91, 5.72, 29.21], [-6.5, 7.67, 28.51], [-0.01, 6.65, 7.62], [-2.18, 1.73, 6.81], [-2.18, 3.06, 9.14], [-4.36, 4.61, 9.28], [-0.0, 6.19, 11.44], [-2.18, 1.57, 11.39], [-2.18, 3.08, 13.6], [-4.36, 4.62, 13.6], [0.0, 6.17, 15.78], [-2.18, 1.54, 15.78], [-2.18, 3.08, 17.96], [-4.36, 4.62, 17.96], [0.0, 6.17, 20.14], [-2.18, 1.54, 20.14], [-2.18, 3.08, 22.32], [-4.36, 4.62, 22.32], [-0.1, 6.16, 24.53], [2.17, 7.58, 24.4], [-2.13, 3.14, 26.37], [-4.35, 4.56, 26.57], [-1.63, 4.08, 29.01], [2.1, 7.56, 28.5], [-2.4, 8.14, 39.26], [-6.09, 5.07, 38.99], [-1.69, 4.92, 39.18], [-5.09, 6.48, 38.99], [0.87, 8.55, 39.18], [-1.85, 9.54, 38.55], [-1.77, 6.54, 38.86], [-3.54, 7.15, 38.55], [-0.68, 8.07, 38.86], [-2.42, 3.53, 38.71], [-4.1, 4.72, 37.51], [-3.39, 8.83, 37.86], [-0.47, 6.77, 37.69], [-1.89, 3.15, 37.0], [-2.03, 6.22, 36.98], [-1.98, 9.34, 36.8], [-0.47, 8.43, 36.99], [-3.39, 7.34, 36.8], [-1.99, 4.73, 36.1], [-6.35, 4.69, 36.03], [-3.41, 2.72, 36.11], [-4.83, 6.84, 36.03], [-1.83, 7.74, 36.04], [0.24, 6.27, 35.17], [-3.41, 4.23, 35.18], [-4.83, 5.23, 35.17], [-1.85, 7.77, 34.36], [-6.25, 4.72, 34.26], [-1.94, 4.7, 34.29], [-4.83, 6.76, 34.27], [-3.36, 2.69, 34.29], [-1.9, 9.38, 33.48], [-1.96, 6.21, 33.51], [-3.4, 7.27, 33.53], [-0.42, 8.39, 33.48], [-1.91, 3.17, 33.35], [-4.1, 4.78, 32.84], [-3.44, 8.86, 32.77], [-0.46, 6.78, 32.79], [-1.92, 3.21, 31.62], [-1.86, 6.38, 31.75], [-2.07, 9.3, 31.7], [-0.55, 8.23, 31.71], [-3.38, 7.4, 31.76], [-1.84, 4.88, 30.96], [-6.46, 4.6, 30.81], [-3.49, 2.57, 30.9], [-4.79, 6.87, 30.95], [-1.98, 7.84, 30.82], [0.18, 6.3, 30.34], [-3.39, 4.22, 30.52], [-4.89, 5.17, 30.57], [1.96, 5.06, 39.26], [-1.73, 1.98, 38.99], [-6.05, 8.0, 39.18], [-0.74, 3.4, 38.99], [-3.49, 11.63, 39.18], [2.51, 6.46, 38.55], [-6.13, 9.62, 38.86], [0.82, 4.07, 38.55], [-5.04, 11.16, 38.86], [-6.78, 6.61, 38.71], [0.26, 1.64, 37.51], [0.97, 5.75, 37.86], [-4.83, 9.85, 37.69], [-6.25, 6.23, 37.0], [-6.38, 9.3, 36.98], [2.38, 6.26, 36.8], [-4.83, 11.51, 36.99], [0.97, 4.25, 36.8], [-6.35, 7.81, 36.1], [-1.99, 1.61, 36.03], [-7.77, 5.8, 36.11], [-0.47, 3.76, 36.03], [2.53, 4.66, 36.04], [-4.12, 9.35, 35.17], [-7.76, 7.31, 35.18], [-0.47, 2.15, 35.17], [2.49, 4.67, 34.36], [-1.88, 1.64, 34.23], [-6.3, 7.79, 34.3], [-0.46, 3.65, 34.23], [-7.72, 5.75, 34.33], [2.5, 6.28, 33.46], [-6.32, 9.27, 33.49], [0.97, 4.16, 33.46], [-4.77, 11.42, 33.57], [-6.28, 6.25, 33.37], [0.29, 1.6, 32.78], [0.94, 5.77, 32.75], [-4.84, 9.85, 32.74], [-6.21, 6.15, 31.65], [-6.27, 9.36, 31.71], [2.28, 6.13, 31.66], [-4.83, 11.42, 31.84], [1.07, 4.41, 31.6], [-6.26, 7.86, 30.89], [-2.11, 1.54, 30.92], [-7.81, 5.66, 30.91], [-0.42, 3.91, 30.82], [2.61, 4.68, 30.76], [-4.17, 9.29, 30.37], [0.81, 1.16, 30.26], [-0.59, 2.24, 30.36]], "largest_force_eV_per_A": 0.04}, "notes_on_the_results": {"warnings": ["ScB₁₂ has few states at its Fermi level, which its faces, strain or doping can therefore move, and it's calculated without spin–orbit coupling.", "The joined cell has rearranged, moving an atom of Al in AlSb by 2.6 Å, and another search could end elsewhere."]}, "run_times": ["structure search with the learned potential PET-MAD and D3 (170 atoms): 634 s on 16 vCPUs (AMD EPYC).", "r²SCAN+rVV10 potentials and edges of a bulk crystal in our DFT code (2 atoms): 8 s on 16 vCPUs (AMD EPYC).", "HSE06 band edges of a bulk crystal in our DFT code (2 atoms): 15 s on 16 vCPUs (AMD EPYC).", "r²SCAN+rVV10 relaxation of a slab in our DFT code, 5 runs (66 to 170 atoms): 28 to 442 s each on 16 vCPUs (AMD EPYC, Intel Xeon).", "r²SCAN+rVV10 single point of a slab in our DFT code, 2 runs (170 atoms): 327 to 851 s each on 60 vCPUs (AMD EPYC, Intel Xeon).", "r²SCAN+rVV10 single point of a slab in our DFT code, 3 runs (66 to 104 atoms): 118 to 222 s each on 16 vCPUs (AMD EPYC)."]}